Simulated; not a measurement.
{"formula": "InNb3(PO4)6", "space_group": "R3", "property": "Raman spectrum", "method": {"name": "harmonic modes at Γ, from force constants, Born charges and Raman tensors by perturbation theory in r²SCAN, with Placzek's formula for a powder's areas at 532 nm and 300 K, off resonance", "program": "The DFT code, with our own scripts for the modes, their symmetries and their areas", "known_error": "In our tests on 40 insulators, half of 110 measured Raman lines were met within 1.4%, and nine in ten within 7%; the line of largest area was the one that is measured strongest in 8 of 10 crystals (whose spectra we took from memory), and no efficiency was set against a measured one."}, "notes": ["Strongest means of largest area. Widths aren't calculated, and a narrow line may stand taller.", "Only a few kinds of bond are examined in naming a mode's motion, so it may also stretch others.", "Polar modes are given at their transverse frequencies, with only the Raman area that is scattered within about 15 cm⁻¹ of those. Their longitudinal and oblique waves scatter at other frequencies, and are left out of the lines, the total and the shares.", "Stability away from Γ wasn't calculated.", "The remaining notes are on the crystal's structure and ground state.", "In a wide-gap oxide of Ti, V, Nb, Ta, Mo or W, the gap in r²SCAN is typically 0 to 15% below the measured edge of absorption, by our tests."], "values": {"lines_allowed_by_symmetry": 66, "strongest_line_cm-1": 1285, "strongest_line_percent_of_area": 18, "strongest_line_efficiency_1e-9_per_cm_per_sr": 150, "total_efficiency_1e-9_per_cm_per_sr": 870, "lines": [{"frequency_cm-1": 62, "symmetry": "E", "area_percent_of_strongest": 8, "kinetic_energy_and_motion": "O 88%; turns PO₄ groups"}, {"frequency_cm-1": 100, "symmetry": "A", "area_percent_of_strongest": 3, "kinetic_energy_and_motion": "O 85%; turns PO₄ groups"}, {"frequency_cm-1": 110, "symmetry": "E", "area_percent_of_strongest": 2, "kinetic_energy_and_motion": "O 82%"}, {"frequency_cm-1": 112, "symmetry": "A", "area_percent_of_strongest": 23, "kinetic_energy_and_motion": "O 50%, In 30%"}, {"frequency_cm-1": 123, "symmetry": "E", "area_percent_of_strongest": 4, "kinetic_energy_and_motion": "O 48%, In 23%, Nb 16%"}, {"frequency_cm-1": 130, "symmetry": "E", "area_percent_of_strongest": 1, "kinetic_energy_and_motion": "O 73%"}, {"frequency_cm-1": 137, "symmetry": "A", "area_percent_of_strongest": 8, "kinetic_energy_and_motion": "O 42%, Nb 30%, P 23%"}, {"frequency_cm-1": 142, "symmetry": "A", "area_percent_of_strongest": 19, "kinetic_energy_and_motion": "O 68%, P 17%"}, {"frequency_cm-1": 152, "symmetry": "E", "area_percent_of_strongest": 7, "kinetic_energy_and_motion": "O 48%, Nb 34%, P 16%"}, {"frequency_cm-1": 161, "symmetry": "A", "area_percent_of_strongest": 1, "kinetic_energy_and_motion": "O 72%"}, {"frequency_cm-1": 169, "symmetry": "E", "area_percent_of_strongest": 4, "kinetic_energy_and_motion": "O 47%, Nb 21%, P 16%"}, {"frequency_cm-1": 172, "symmetry": "A", "area_percent_of_strongest": 2, "kinetic_energy_and_motion": "O 61%, Nb 21%, P 18%"}, {"frequency_cm-1": 181, "symmetry": "A", "area_percent_of_strongest": 8, "kinetic_energy_and_motion": "O 95%; turns PO₄ groups"}, {"frequency_cm-1": 204, "symmetry": "E", "area_percent_of_strongest": 4, "kinetic_energy_and_motion": "O 76%"}, {"frequency_cm-1": 209, "symmetry": "E", "area_percent_of_strongest": 2, "kinetic_energy_and_motion": "O 72%, Nb 20%; turns PO₄ groups"}, {"frequency_cm-1": 222, "symmetry": "A", "area_percent_of_strongest": "<1", "kinetic_energy_and_motion": "O 83%"}, {"frequency_cm-1": 230, "symmetry": "A", "area_percent_of_strongest": "<1", "kinetic_energy_and_motion": "O 65%, Nb 16%"}, {"frequency_cm-1": 239, "symmetry": "E", "area_percent_of_strongest": 3, "kinetic_energy_and_motion": "O 72%, Nb 17%"}, {"frequency_cm-1": 259, "symmetry": "A", "area_percent_of_strongest": "<1", "kinetic_energy_and_motion": "O 58%, Nb 32%"}, {"frequency_cm-1": 272, "symmetry": "E", "area_percent_of_strongest": 16, "kinetic_energy_and_motion": "O 76%"}, {"frequency_cm-1": 282, "symmetry": "A", "area_percent_of_strongest": 2, "kinetic_energy_and_motion": "O 64%, Nb 30%"}, {"frequency_cm-1": 284, "symmetry": "E", "area_percent_of_strongest": 10, "kinetic_energy_and_motion": "O 74%"}, {"frequency_cm-1": 290, "symmetry": "E", "area_percent_of_strongest": 14, "kinetic_energy_and_motion": "O 72%"}, {"frequency_cm-1": 299, "symmetry": "A", "area_percent_of_strongest": 5, "kinetic_energy_and_motion": "O 71%"}, {"frequency_cm-1": 308, "symmetry": "E", "area_percent_of_strongest": 12, "kinetic_energy_and_motion": "O 82%"}, {"frequency_cm-1": 313, "symmetry": "A", "area_percent_of_strongest": 4, "kinetic_energy_and_motion": "O 84%"}, {"frequency_cm-1": 325, "symmetry": "E", "area_percent_of_strongest": 15, "kinetic_energy_and_motion": "O 72%, Nb 25%"}, {"frequency_cm-1": 335, "symmetry": "A", "area_percent_of_strongest": 5, "kinetic_energy_and_motion": "O 76%, Nb 19%"}, {"frequency_cm-1": 358, "symmetry": "E", "area_percent_of_strongest": 10, "kinetic_energy_and_motion": "O 76%, Nb 15%"}, {"frequency_cm-1": 364, "symmetry": "A", "area_percent_of_strongest": 16, "kinetic_energy_and_motion": "O 84%, P 15%; shifts PO₄ groups"}, {"frequency_cm-1": 376, "symmetry": "E", "area_percent_of_strongest": 1, "kinetic_energy_and_motion": "O 94%; bends PO₄ groups"}, {"frequency_cm-1": 405, "symmetry": "E", "area_percent_of_strongest": 3, "kinetic_energy_and_motion": "O 95%; bends PO₄ groups"}, {"frequency_cm-1": 417, "symmetry": "E", "area_percent_of_strongest": 12, "kinetic_energy_and_motion": "O 94%; bends PO₄ groups"}, {"frequency_cm-1": 417, "symmetry": "A", "area_percent_of_strongest": 26, "kinetic_energy_and_motion": "O 98%; bends PO₄ groups"}, {"frequency_cm-1": 434, "symmetry": "A", "area_percent_of_strongest": 3, "kinetic_energy_and_motion": "O 96%; bends PO₄ groups"}, {"frequency_cm-1": 435, "symmetry": "E", "area_percent_of_strongest": 4, "kinetic_energy_and_motion": "O 96%; bends PO₄ groups"}, {"frequency_cm-1": 441, "symmetry": "A", "area_percent_of_strongest": 2, "kinetic_energy_and_motion": "O 86%; bends PO₄ groups"}, {"frequency_cm-1": 453, "symmetry": "A", "area_percent_of_strongest": 2, "kinetic_energy_and_motion": "O 89%; bends PO₄ groups"}, {"frequency_cm-1": 541, "symmetry": "E", "area_percent_of_strongest": "<1", "kinetic_energy_and_motion": "O 59%, P 40%; bends PO₄ groups"}, {"frequency_cm-1": 556, "symmetry": "A", "area_percent_of_strongest": "<1", "kinetic_energy_and_motion": "O 51%, P 41%; bends PO₄ groups"}, {"frequency_cm-1": 558, "symmetry": "E", "area_percent_of_strongest": 5, "kinetic_energy_and_motion": "O 51%, P 47%; bends PO₄ groups"}, {"frequency_cm-1": 559, "symmetry": "A", "area_percent_of_strongest": 2, "kinetic_energy_and_motion": "O 60%, P 39%; bends PO₄ groups"}, {"frequency_cm-1": 575, "symmetry": "E", "area_percent_of_strongest": 3, "kinetic_energy_and_motion": "O 59%, P 36%; bends PO₄ groups"}, {"frequency_cm-1": 584, "symmetry": "A", "area_percent_of_strongest": 2, "kinetic_energy_and_motion": "O 56%, P 44%; bends PO₄ groups"}, {"frequency_cm-1": 595, "symmetry": "E", "area_percent_of_strongest": 4, "kinetic_energy_and_motion": "O 54%, P 35%; bends PO₄ groups"}, {"frequency_cm-1": 601, "symmetry": "A", "area_percent_of_strongest": 6, "kinetic_energy_and_motion": "O 55%, P 34%; bends PO₄ groups"}, {"frequency_cm-1": 625, "symmetry": "A", "area_percent_of_strongest": "<1", "kinetic_energy_and_motion": "O 56%, P 44%; bends PO₄ groups"}, {"frequency_cm-1": 630, "symmetry": "E", "area_percent_of_strongest": 3, "kinetic_energy_and_motion": "O 58%, P 38%; bends PO₄ groups"}, {"frequency_cm-1": 654, "symmetry": "E", "area_percent_of_strongest": "<1", "kinetic_energy_and_motion": "O 60%, P 32%; bends PO₄ groups"}, {"frequency_cm-1": 663, "symmetry": "A", "area_percent_of_strongest": 2, "kinetic_energy_and_motion": "O 62%, P 29%; bends PO₄ groups"}, {"frequency_cm-1": 902, "symmetry": "E", "area_percent_of_strongest": 20, "kinetic_energy_and_motion": "O 65%, P 34%; stretches P–O antisymmetrically"}, {"frequency_cm-1": 918, "symmetry": "A", "area_percent_of_strongest": 3, "kinetic_energy_and_motion": "O 64%, P 36%; stretches P–O antisymmetrically"}, {"frequency_cm-1": 922, "symmetry": "E", "area_percent_of_strongest": 6, "kinetic_energy_and_motion": "O 67%, P 32%; stretches P–O antisymmetrically"}, {"frequency_cm-1": 939, "symmetry": "A", "area_percent_of_strongest": 4, "kinetic_energy_and_motion": "O 63%, P 36%; stretches P–O antisymmetrically"}, {"frequency_cm-1": 941, "symmetry": "E", "area_percent_of_strongest": 33, "kinetic_energy_and_motion": "O 68%, P 32%; stretches P–O antisymmetrically"}, {"frequency_cm-1": 956, "symmetry": "E", "area_percent_of_strongest": 43, "kinetic_energy_and_motion": "O 68%, P 31%; stretches P–O antisymmetrically"}, {"frequency_cm-1": 1046, "symmetry": "E", "area_percent_of_strongest": 1, "kinetic_energy_and_motion": "O 92%; stretches P–O"}, {"frequency_cm-1": 1054, "symmetry": "A", "area_percent_of_strongest": 1, "kinetic_energy_and_motion": "O 93%; stretches P–O"}, {"frequency_cm-1": 1068, "symmetry": "E", "area_percent_of_strongest": 3, "kinetic_energy_and_motion": "O 93%; stretches P–O"}, {"frequency_cm-1": 1102, "symmetry": "A", "area_percent_of_strongest": 46, "kinetic_energy_and_motion": "O 98%; stretches P–O symmetrically"}, {"frequency_cm-1": 1162, "symmetry": "E", "area_percent_of_strongest": 11, "kinetic_energy_and_motion": "O 66%, P 34%; stretches P–O antisymmetrically"}, {"frequency_cm-1": 1186, "symmetry": "A", "area_percent_of_strongest": 1, "kinetic_energy_and_motion": "O 65%, P 34%; stretches P–O antisymmetrically"}, {"frequency_cm-1": 1189, "symmetry": "E", "area_percent_of_strongest": 3, "kinetic_energy_and_motion": "O 64%, P 36%; stretches P–O antisymmetrically"}, {"frequency_cm-1": 1194, "symmetry": "A", "area_percent_of_strongest": "<1", "kinetic_energy_and_motion": "O 70%, P 30%; stretches P–O antisymmetrically"}, {"frequency_cm-1": 1210, "symmetry": "A", "area_percent_of_strongest": "<1", "kinetic_energy_and_motion": "O 75%, P 25%; stretches P–O antisymmetrically"}, {"frequency_cm-1": 1285, "symmetry": "A", "area_percent_of_strongest": 100, "kinetic_energy_and_motion": "O 64%, P 36%; stretches P–O antisymmetrically"}], "optical_modes_by_where_symmetry_allows_them": {"Raman and infrared": "33A + 33E"}, "mean_electronic_permittivity": 3.25}, "structure": {"cell": {"a": 8.691, "c": 22.374}, "sites": [["In", "3a", 0, 0, 0.0006], ["Nb", "3a", 0, 0, 0.2186], ["Nb", "3a", 0, 0, 0.5009], ["Nb", "3a", 0, 0, 0.7171], ["P", "9b", 0.0019, 0.7181, 0.1087], ["P", "9b", 0.0557, 0.3835, 0.2763], ["O", "9b", 0.0058, 0.8136, 0.4545], ["O", "9b", 0.0174, 0.1902, 0.2689], ["O", "9b", 0.0531, 0.8432, 0.7647], ["O", "9b", 0.0616, 0.8389, 0.0558], ["O", "9b", 0.1588, 0.4811, 0.2199], ["O", "9b", 0.1594, 0.6874, 0.8322], ["O", "9b", 0.1704, 0.4431, 0.6143], ["O", "9b", 0.1803, 0.4631, 0.3307]], "relaxed_in": "r²SCAN", "starting_structure": "a guess, made by putting other elements into another crystal's structure, and relaxing or resizing it with learned potentials"}, "ground_state": {"method": "r²SCAN", "program": "dft", "energy_above_hull_meV_per_atom": 0, "magnetic_order": "none"}, "notes_on_the_results": {"notes": ["In the vibration at 1285 cm⁻¹, with the largest move of an atom taken as 0.1 Å, the first-order changes of length include −0.07 to +0.16 Å for P–O (1.49 to 1.55 Å long, and changing most at 1.49), +0.01 to +0.04 Å for Nb–O (1.94 to 2.00 Å long, and changing most at 1.96) and −0.09 to −0.08 Å for In–O (2.11 to 2.13 Å long, and changing most at 2.11).", "For the three strongest lines, the sites with at least 15% of the kinetic energy are: O7 (29%), O4 (22%), P2 (21%) and P1 (16%) in the A line at 1285 cm⁻¹; O8 (23%), O2 (21%) and O3 (16%) in the A line at 1102 cm⁻¹; O8 (30%), P2 (28%) and O5 (23%) in the E line at 956 cm⁻¹. An element's sites are numbered in the structure's order."]}, "run_times": {"this_property": ["r²SCAN DFPT Γ-point phonons, permittivity and Born charges with their ground state (34 atoms, 25 k-points, further k-points of its own for the field's response): 70 s on 16 vCPUs (AMD EPYC).", "r²SCAN DFPT Raman tensors and χ⁽²⁾ with their ground state (34 atoms, 2×2×2 k-mesh, further k-points of its own for the field's response): 67 s on 16 vCPUs (AMD EPYC).", "Together these used 37 vCPU-minutes."]}}